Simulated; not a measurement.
{"property": "binding of a point defect to a dislocation", "host": "Rh", "host_structure": "fcc", "dislocation": "1/2⟨110⟩ 60° dislocation", "burgers_vector": "1/2⟨110⟩, 2.67 Å long", "line": "⟨110⟩", "glide_plane": "{111}", "defect": "Os in place of Rh", "series": ["Substitutes for Rh, and its vacancy, at the 1/2⟨110⟩ 60° dislocation in Rh, by defect", "Os in place of Rh at the dislocations of Rh, by dislocation", "Substitutional Os at the 1/2⟨110⟩ 60° dislocation in fcc elements, by host"], "definition": "The defect's energy in the perfect crystal less that at its best place found at the core, each over the same cell without it, so that a positive value means attraction. The defect is defined by the atoms added and removed, and may take any shape.", "cell": "A periodic cell of 630 atoms, 8.0 Å long along the line, has two straight dislocations of opposite sign. Each lies 24 Å from the nearest other, and the cell was strained to cancel its mean normal stresses across the line, which leaves shear stresses of up to 1.8 GPa. Like dislocations repeat every 41 Å on a glide plane, which makes a split or spread core narrower than a lone one. One dislocation takes the defect.", "method": "Plane-wave PAW DFT in our DFT code, at 0 K, with no vibrations or spin–orbit coupling. Every run has a cutoff of 330 eV (the middle of its fade, and below the program's default for many elements), with our DFT code's larger frozen core for Rh, and Gaussian smearing of 0.25 eV. PBEsol relaxed the structures, at its own lattice. The values in r²SCAN and RPBE are single points on those, scaled to each one's own volume. Each supercell's energy follows our DFT code's search for lower electronic states, magnetic ones included. The reference is a perfect supercell of 243 atoms with the same length along the line. Forces are under 0.02 eV/Å, with the atoms over 11 Å across the line from the defect held, on a 1×1×2 k-mesh that is shifted by a quarter step. Half-shifted meshes of 2×3×8 and 3×3×8 in the two cells, run from the same moments with no new search, change PBEsol's binding by +0.00 eV, which is added to each method's value. They also decide between places within 0.08 eV.", "search": "At the core the learned potential PET-MAD made 42 relaxations, from unlike sites and from random leaps. DFT relaxed 6 structures: the lowest of those and some sites picked for their strain or bonding. The perfect crystal was searched likewise, with 1 in DFT.", "known_errors": "This kind of calculation narrowly missed its check against measurements. r²SCAN gave 9 of 13 bindings within a factor of 1.5 (median error 18%), while H in Al, N in Fe, O in Ta and Ag in Al were 36 to 70% too weak. Differences between like cases had 13 of 16 signs right, but a median error of 53%, where 50% was allowed. That covers only the hosts Al, Fe, Ni, Cu, Ag, Ta and W. In a test with embedded-atom potentials, this cell bound a vacancy 15% more strongly in Al and 26% more strongly in Cu than a cell over twice as wide. In 5 DFT repeats, a line at least half as long again changed the binding by 0.015 eV (3%) on average. In 11 random cases, a search twice as wide and from another seed changed none by over 0.03 eV (3%). On nine bindings in Al, Cu, Mo and W, eight of them in smaller cells, r²SCAN in VASP differed by 0.012 eV (2%) on average, and by at most 0.035 eV (9%). On 27 in Al, Nb and Ta it differed by 0.029 eV (4%) on average, and most for Fe, whose moments differed too: by 0.12 eV (14%) in Ta, and by 0.23 eV in Nb, where our DFT code found no binding. In 58 tests of r²SCAN, PBEsol and RPBE on small cells, these settings gave forces within 0.5% of those at 600 eV with the default cores.", "doubts": ["Some of these results are doubtful; see the notes after them."], "binding_energy_eV": {"PBEsol": 0.02, "r²SCAN": 0.01, "RPBE": -0.01}, "agreement": "At least one is within 0.03 eV of zero, so the sign is unsure. They span 0.03 eV, or 225% of their mean size.", "by_place": {"about": "PBEsol's binding at each unlike place that it relaxed, on the relaxations' mesh, plus the finer meshes' change of the best place's binding. So the other rows can be 0.1 eV off.", "columns": ["x from the core's middle (Å)", "y", "the clean site's volume (% over the crystal's)", "nearest atoms", "binding (eV)"], "rows": [[2.2, 1.3, 4.0, "12 Rh at 2.57–2.79 Å", 0.02], [3.1, -11.9, -0.2, "12 Rh at 2.64–2.67 Å", 0.01, "between the dislocations"], [-4.4, -3.1, -3.2, "12 Rh at 2.58–2.69 Å", -0.01], [1.5, -0.9, -1.4, "12 Rh at 2.56–2.75 Å", -0.02], [-2.6, 1.3, 7.3, "12 Rh at 2.57–2.91 Å", -0.09], [6.0, -0.9, -0.8, "11 Rh at 2.53–2.68 Å", -0.12]]}, "structures_in_PBEsol": {"about": "Of the main states. Atoms are given in Å from the guest, with z along the line, and at the core y normal to {111}. The crystal's nearest neighbours are 2.67 Å apart. A Löwdin charge depends on its basis, and suits only a comparison of the two places.", "clean_core": {"atoms_unlike_the_crystal's_by_common_neighbour_analysis_in_2.67_ang_of_line": {"hcp": 7, "other": 3}}, "at_the_core": {"ang_from_the_core's_middle": 2.6, "side": "away from the extra half-plane (stretched)", "clean_site's_Voronoi_volume_percent_over_the_crystal's": 4.0, "nearest_atoms": "12 Rh at 2.57–2.79 Å", "ang_off_its_site": 0.03, "host_atoms_that_moved_over_0.3_bonds": 0, "Lowdin_charge_e": 0.26, "moment_added_to_the_cell_muB": 0.0, "atoms": ["Os 0.00 0.00 0.00", "Rh -0.71 -2.18 1.16", "Rh -0.88 2.12 -1.21", "Rh 1.50 2.15 0.18", "Rh 0.02 0.02 -2.65", "Rh 0.01 -0.01 2.66", "Rh 1.53 -2.17 -0.27", "Rh 2.40 0.05 -1.25", "Rh -0.89 2.12 1.44", "Rh -2.40 -0.03 1.31", "Rh -2.39 -0.02 -1.35", "Rh -0.70 -2.18 -1.52", "Rh 2.40 0.03 1.42", "Rh 1.54 -2.22 2.40", "Rh 1.54 2.18 -2.50", "Rh -2.93 -2.26 -0.14", "Rh 1.53 2.17 2.87", "Rh -3.35 2.11 0.08", "Rh 1.54 -2.20 -2.96"]}, "in_the_perfect_crystal": {"nearest_atoms": "12 Rh at 2.65–2.66 Å", "ang_off_its_site": 0.0, "host_atoms_that_moved_over_0.3_bonds": 0, "Lowdin_charge_e": 0.26, "moment_added_to_the_cell_muB": 0.0, "atoms": ["Os 0.00 0.00 0.00", "Rh 0.00 0.00 -2.65", "Rh 0.00 0.00 2.65", "Rh 1.53 2.17 0.00", "Rh -1.53 -2.17 0.00", "Rh -2.30 0.00 1.33", "Rh 0.77 -2.17 1.33", "Rh -0.77 2.17 1.33", "Rh 2.30 0.00 -1.33", "Rh 0.77 -2.17 -1.33", "Rh -0.77 2.17 -1.33", "Rh 2.30 0.00 1.33", "Rh -2.30 0.00 -1.33", "Rh -1.55 -2.19 -2.68", "Rh 1.55 2.19 2.68", "Rh 1.55 2.19 -2.68", "Rh -1.55 -2.19 2.68", "Rh 3.09 -2.19 0.00", "Rh -3.09 2.19 0.00"]}}, "notes_on_the_results": {"doubts": ["The defect is hardly bound or is repelled, so the value is only that of the best place tried, 3 Å from the core's middle, and would tend to zero farther out."]}, "run_times": ["PBEsol relaxation of the host alone in the dipole's cell, with a search for lower electronic states, in our DFT code (630 atoms): 153 s on one H200.", "a search of a defect's sites and shapes, with the learned potential PET-MAD, 2 runs (243 to 630 atoms): 91 to 161 s each on 16 vCPUs (AMD EPYC).", "PBEsol relaxation of the defect in the dipole's cell, with a search for lower electronic states, in our DFT code (630 atoms): 132 s on one H200.", "PBEsol relaxation of the defect in the dipole's cell, with a search for lower electronic states, in our DFT code, 5 runs (630 atoms): 146 to 153 s each on one H100.", "PBEsol single point of the host alone in the dipole's cell, on a finer mesh, in our DFT code (630 atoms): 138 s on one H200.", "PBEsol single point of the defect in the dipole's cell, on a finer mesh, in our DFT code, 3 runs (630 atoms): 134 to 138 s each on one H200.", "r²SCAN single point of the defect in the dipole's cell, with a search for lower electronic states, in our DFT code (630 atoms): 239 s on one H200.", "r²SCAN single point of the host alone in the dipole's cell, with a search for lower electronic states, in our DFT code (630 atoms): 235 s on one H200.", "RPBE single point of the defect in the dipole's cell, with a search for lower electronic states, in our DFT code (630 atoms): 143 s on one H100.", "RPBE single point of the host alone in the dipole's cell, with a search for lower electronic states, in our DFT code (630 atoms): 135 s on one H200.", "PBEsol relaxation of the host alone in the perfect supercell, with a search for lower electronic states, in our DFT code (243 atoms): 627 s on 16 vCPUs (AMD EPYC).", "PBEsol relaxation of the defect in the perfect supercell, with a search for lower electronic states, in our DFT code (243 atoms): 555 s on 16 vCPUs (AMD EPYC).", "PBEsol single point of the host alone in the perfect supercell, on a finer mesh, in our DFT code (243 atoms): 26 s on one H100.", "PBEsol single point of the defect in the perfect supercell, on a finer mesh, in our DFT code (243 atoms): 30 s on one H200.", "r²SCAN single point of the defect in the perfect supercell, with a search for lower electronic states, in our DFT code (243 atoms): 948 s on 16 vCPUs (AMD EPYC).", "r²SCAN single point of the host alone in the perfect supercell, with a search for lower electronic states, in our DFT code (243 atoms): 1,103 s on 16 vCPUs (AMD EPYC).", "RPBE single point of the defect in the perfect supercell, with a search for lower electronic states, in our DFT code (243 atoms): 498 s on 16 vCPUs (AMD EPYC).", "RPBE single point of the host alone in the perfect supercell, with a search for lower electronic states, in our DFT code (243 atoms): 514 s on 16 vCPUs (AMD EPYC)."]}